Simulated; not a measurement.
{"material": "Cmc2₁ Al₄CO₄(110) on P6₃/mmc BN(0001)", "family": "junctions of semiconductors and insulators", "design": {"substrate": "BN", "film": "Al4CO4", "fit": 1}, "method": "One abrupt interface between two stoichiometric slabs in vacuum, at 0 K, with the film strained to the substrate. Indices are on the axes of each space group's standard setting. Each crystal was relaxed beforehand in r²SCAN+rVV10 in VASP. The learned potential PET-MAD ranked its faces and endings, and with D3 chose the arrangement, and but for magnetic metals and some other magnets set the film's thinning and inner displacements and each slab's far face, which DFT holds as they are. r²SCAN+rVV10 in our DFT code (PAW, 480 eV, dipole correction) relaxed up to 6 Å on each side of the interface, and the same atoms of each slab alone, for up to three pairs of endings. The values are those of the pair with the highest work of separation less the cost of its two cuts, which is the potential's less what the bare slabs gain in DFT. Band edges are those of the unstrained bulk crystals in HSE06, plus any spin–orbit shift from r²SCAN in VASP, lined up by the atoms' potentials in each slab's middle, and followed to the interface along any field there.", "check_against_measurements": {"summary": "The valence offsets were compared with published measurements on 103 pairs, whatever face was measured, and the conduction offsets on 40, many of them derived from measured gaps. They were 0.91 and 0.93 eV off (root mean square). Half of the valence offsets were within 0.38 eV, but 19 missed by over 1 eV, and the worst by 3.9 eV. Sorted afterwards, those with a face that is said to be made neutral by a partly filled plane, or with a warning of a field, did no better than predicting no change, and those with a gap of over 6 eV were about 1.2 eV off. The work and the dipole are unchecked. About a fifth of the library was added after this comparison: most of its magnets, ordered alloys and semimetals, every crystal of over 24 atoms, and those with Pr, Nd or a noble gas.", "properties": {"valence offset": {"bar": "missed, with a mean error in a change of 0.92 eV, against a bar of 0.35 and 1.76 for predicting no change", "least_change_taken_as_resolved": "0.95 eV"}, "conduction offset": {"bar": "missed, with a mean error in a change of 0.70 eV, against a bar of 0.35 and 1.42 for predicting no change", "least_change_taken_as_resolved": "0.95 eV"}}}, "warnings": ["Nothing tests how far the two crystals would react in time, or whether this interface could be grown. Other faces, endings or oxygen contents can give very different values."], "substrate": {"formula": "BN", "space_group": "P6_3/mmc", "lattice_lengths_A": [2.502, 2.502, 6.471], "face": "(0001)", "cells_in_the_ending": 1, "outer_planes_before_relaxing": "BN, BN at 3.2 Å", "on_the_relaxed_bare_face": "each element's outermost atom lies at a depth of 0.0 Å for B and 0.0 Å for N", "hse06_gap_eV": 5.52, "r2scan_rvv10_gap_without_spin_orbit_coupling_eV": 4.72, "spin_orbit_coupling_included": false, "bare_ionisation_energy_eV": 6.58, "bare_electron_affinity_eV": 1.07}, "film": {"formula": "Al4CO4", "space_group": "Cmc2_1", "lattice_lengths_A": [5.732, 8.5, 9.073], "face": "(110)", "cells_in_the_ending": 1, "outer_planes_before_relaxing": "O, Al₂ at 0.7 Å, O at 1.2 Å, CO₂ at 1.8 Å", "on_the_relaxed_bare_face": "each element's outermost atom lies at a depth of 0.0 Å for O, 0.9 Å for Al and 1.9 Å for C", "note": "The lattice lengths are the unstrained crystal's, and the bare levels the strained film's.", "hse06_gap_eV": 5.21, "r2scan_rvv10_gap_without_spin_orbit_coupling_eV": 4.27, "spin_orbit_coupling_included": false, "bare_ionisation_energy_eV": 7.21, "bare_electron_affinity_eV": 2.0}, "fit": "1 cell of Al₄CO₄(110) on 8 of BN(0001), with [1-10] along [11-20], in 43.4 Å² and 168 atoms; the film is strained by −2.4% and −4.5% in the plane and +2.8% along its normal", "values": {"valence_offset_eV": -0.13, "conduction_offset_eV": -0.44, "work_of_separation_J_per_m2": 0.29, "shortest_distance_across_A": 1.53, "interface_dipole_eV": 0.49, "alignment": "between types I and II, as the two valence edges are nearly level"}, "standard_errors": {}, "definitions": {"valence_offset_eV": "The film's valence edge less the substrate's.", "conduction_offset_eV": "The film's conduction edge less the substrate's.", "work_of_separation_J_per_m2": "The energy to part the interface into two relaxed slabs, with the film still strained.", "shortest_distance_across_A": "The shortest distance between an atom of the substrate and one of the film.", "interface_dipole_eV": "How far joining raises the film's levels against the substrate's, from where a common vacuum level puts them."}, "search": ["the learned potential PET-MAD, with D3's dispersion, relaxed 32 placings, and has a work of separation of 0.25 J/m² for this one", "BN ends, before relaxing and in one cell of its face, in BN, BN at 3.2 Å", "Al₄CO₄ ends, before relaxing and in one cell of its face, in O, Al₂ at 0.7 Å, O at 1.2 Å, CO₂ at 1.8 Å"], "other_endings": [], "bonding": "shortest distance across 1.53 Å (O–B, the film's atom first); contacts within 1.17 times their covalent radii and 0.7 Å of both atoms' shortest: O–B 2.3 per nm² at 1.53 Å, Al–N 2.3 per nm² at 2.23 Å", "structure": {"cell_A": [[5.005, 0.0, 0.0], [0.0, 8.668, 0.0], [0.0, 0.0, 51.84]], "symbols": "B N B N B N B N B N B N B N B N B N B N B N B N B N B N B N B N B N B N B N B N B N B N B N B N B N B N B N B N B N B N B N B N B N B N B N B N B N B N B N B N B N B N B N B N B N B N B N B N O Al Al O C O O Al Al Al Al O O C O Al Al O O Al Al O C O O Al Al Al Al O O C O Al Al O O Al Al O C O O Al Al Al Al O O C O Al Al O O Al Al O C O O Al Al Al Al O O C O Al Al O", "substrate_atoms": 96, "positions_from_the_learned_potential_A": [[0.02, 1.44, 6.57], [1.27, 0.72, 6.57], [1.24, 0.71, 9.89], [4.99, 1.44, 9.89], [0.0, 1.44, 13.26], [1.25, 0.72, 13.26], [1.25, 0.72, 16.5], [0.0, 1.44, 16.5], [0.02, 1.47, 19.86], [1.27, 0.75, 19.86], [1.31, 0.75, 23.67], [5.0, 1.59, 23.71], [2.52, 1.44, 6.57], [3.77, 0.72, 6.57], [3.74, 0.71, 9.89], [2.49, 1.44, 9.89], [2.5, 1.44, 13.26], [3.75, 0.72, 13.26], [3.75, 0.72, 16.5], [2.5, 1.44, 16.5], [2.52, 1.47, 19.87], [3.77, 0.75, 19.87], [3.74, 0.86, 23.44], [2.52, 1.55, 23.23], [1.27, 3.61, 6.57], [2.52, 2.89, 6.57], [2.49, 2.88, 9.89], [1.24, 3.6, 9.89], [1.25, 3.61, 13.26], [2.5, 2.89, 13.26], [2.5, 2.89, 16.5], [1.25, 3.61, 16.5], [1.27, 3.64, 19.85], [2.52, 2.92, 19.86], [2.5, 2.98, 23.2], [1.24, 3.71, 23.2], [0.02, 5.78, 6.57], [1.27, 5.06, 6.57], [1.24, 5.05, 9.89], [4.99, 5.77, 9.89], [0.0, 5.78, 13.26], [1.25, 5.06, 13.26], [1.25, 5.06, 16.5], [0.0, 5.78, 16.5], [0.01, 5.81, 19.84], [1.27, 5.09, 19.84], [1.23, 5.16, 23.13], [4.98, 5.88, 23.18], [3.77, 3.61, 6.57], [0.02, 2.89, 6.57], [5.0, 2.88, 9.89], [3.74, 3.6, 9.89], [3.75, 3.61, 13.26], [5.0, 2.89, 13.26], [5.0, 2.89, 16.5], [3.75, 3.61, 16.5], [3.77, 3.64, 19.85], [0.01, 2.92, 19.86], [5.0, 3.01, 23.32], [3.75, 3.71, 23.18], [2.52, 5.78, 6.57], [3.77, 5.06, 6.57], [3.74, 5.05, 9.89], [2.49, 5.77, 9.89], [2.5, 5.78, 13.26], [3.75, 5.06, 13.26], [3.75, 5.06, 16.5], [2.5, 5.78, 16.5], [2.52, 5.81, 19.84], [3.77, 5.09, 19.84], [3.73, 5.15, 23.14], [2.48, 5.87, 23.07], [1.27, 7.95, 6.57], [2.52, 7.22, 6.57], [2.49, 7.21, 9.89], [1.24, 7.94, 9.89], [1.25, 7.95, 13.26], [2.5, 7.22, 13.26], [2.5, 7.22, 16.5], [1.25, 7.95, 16.5], [1.26, 7.98, 19.85], [2.52, 7.25, 19.85], [2.44, 7.31, 23.16], [1.21, 8.03, 23.07], [3.77, 7.95, 6.57], [0.02, 7.22, 6.57], [5.0, 7.21, 9.89], [3.74, 7.94, 9.89], [3.75, 7.95, 13.26], [5.0, 7.22, 13.26], [5.0, 7.22, 16.5], [3.75, 7.95, 16.5], [3.77, 7.97, 19.85], [0.01, 7.25, 19.84], [4.99, 7.31, 23.26], [3.7, 8.04, 23.58], [3.1, 4.85, 45.27], [1.92, 3.97, 44.38], [4.15, 5.67, 44.23], [2.37, 2.42, 43.87], [0.68, 5.02, 43.37], [0.71, 8.07, 43.16], [3.23, 6.9, 43.36], [4.1, 8.33, 42.77], [1.57, 6.65, 42.69], [2.39, 2.15, 42.17], [4.98, 4.03, 41.89], [0.76, 2.48, 41.51], [3.26, 3.59, 41.45], [3.36, 0.67, 41.42], [1.8, 6.75, 40.88], [4.76, 1.48, 40.43], [2.35, 8.33, 40.23], [0.0, 4.83, 40.3], [0.88, 0.46, 39.62], [3.55, 4.0, 39.68], [1.16, 5.81, 39.47], [4.18, 2.44, 39.03], [2.54, 4.99, 38.44], [2.64, 7.94, 38.45], [0.14, 6.79, 38.35], [0.92, 8.37, 38.02], [3.5, 6.51, 37.76], [4.28, 2.18, 37.25], [1.86, 4.03, 36.99], [2.63, 2.45, 36.65], [0.13, 3.6, 36.56], [0.24, 0.65, 36.56], [3.6, 6.78, 35.98], [1.62, 1.47, 35.55], [4.22, 8.33, 35.34], [1.9, 4.79, 35.38], [2.76, 0.46, 34.74], [0.43, 4.0, 34.77], [3.03, 5.8, 34.57], [1.05, 2.44, 34.14], [4.42, 4.99, 33.56], [4.52, 7.94, 33.56], [2.02, 6.79, 33.47], [2.79, 8.37, 33.13], [0.37, 6.51, 32.87], [1.15, 2.18, 32.36], [3.73, 4.03, 32.1], [4.5, 2.45, 31.77], [2.01, 3.6, 31.67], [2.11, 0.65, 31.67], [0.48, 6.79, 31.1], [3.49, 1.47, 30.64], [1.11, 8.34, 30.43], [3.77, 4.78, 30.5], [4.67, 0.51, 29.83], [2.3, 3.99, 29.89], [4.89, 5.83, 29.7], [2.84, 2.42, 29.23], [1.28, 5.0, 28.7], [1.38, 7.91, 28.67], [3.88, 6.83, 28.64], [4.67, 8.38, 28.24], [2.27, 6.49, 27.95], [3.04, 2.27, 27.41], [0.53, 4.0, 27.35], [1.42, 2.63, 26.69], [3.96, 3.65, 26.87], [3.95, 0.67, 26.79], [2.4, 6.66, 26.24], [0.33, 1.49, 25.84], [2.93, 8.17, 25.68], [1.54, 0.44, 25.14]], "relaxed_positions_A": [[0.02, 1.44, 6.57], [1.27, 0.72, 6.57], [1.24, 0.71, 9.89], [4.99, 1.44, 9.89], [0.0, 1.44, 13.26], [1.25, 0.72, 13.26], [1.25, 0.72, 16.5], [0.0, 1.44, 16.5], [0.01, 1.48, 19.83], [1.26, 0.76, 19.82], [1.32, 0.74, 23.57], [5.0, 1.57, 23.58], [2.52, 1.44, 6.57], [3.77, 0.72, 6.57], [3.74, 0.71, 9.89], [2.49, 1.44, 9.89], [2.5, 1.44, 13.26], [3.75, 0.72, 13.26], [3.75, 0.72, 16.5], [2.5, 1.44, 16.5], [2.51, 1.48, 19.83], [3.76, 0.76, 19.84], [3.75, 0.85, 23.32], [2.53, 1.55, 23.14], [1.27, 3.61, 6.57], [2.52, 2.89, 6.57], [2.49, 2.88, 9.89], [1.24, 3.6, 9.89], [1.25, 3.61, 13.26], [2.5, 2.89, 13.26], [2.5, 2.89, 16.5], [1.25, 3.61, 16.5], [1.26, 3.64, 19.82], [2.51, 2.92, 19.83], [2.51, 2.98, 23.13], [1.25, 3.71, 23.14], [0.02, 5.78, 6.57], [1.27, 5.06, 6.57], [1.24, 5.05, 9.89], [4.99, 5.77, 9.89], [0.0, 5.78, 13.26], [1.25, 5.06, 13.26], [1.25, 5.06, 16.5], [0.0, 5.78, 16.5], [0.01, 5.81, 19.8], [1.26, 5.09, 19.81], [1.24, 5.15, 23.05], [4.99, 5.87, 23.08], [3.77, 3.61, 6.57], [0.02, 2.89, 6.57], [5.0, 2.88, 9.89], [3.74, 3.6, 9.89], [3.75, 3.61, 13.26], [5.0, 2.89, 13.26], [5.0, 2.89, 16.5], [3.75, 3.61, 16.5], [3.76, 3.65, 19.82], [0.01, 2.92, 19.83], [5.0, 3.0, 23.24], [3.76, 3.71, 23.1], [2.52, 5.78, 6.57], [3.77, 5.06, 6.57], [3.74, 5.05, 9.89], [2.49, 5.77, 9.89], [2.5, 5.78, 13.26], [3.75, 5.06, 13.26], [3.75, 5.06, 16.5], [2.5, 5.78, 16.5], [2.51, 5.81, 19.81], [3.76, 5.09, 19.81], [3.74, 5.15, 23.06], [2.49, 5.87, 22.97], [1.27, 7.95, 6.57], [2.52, 7.22, 6.57], [2.49, 7.21, 9.89], [1.24, 7.94, 9.89], [1.25, 7.95, 13.26], [2.5, 7.22, 13.26], [2.5, 7.22, 16.5], [1.25, 7.95, 16.5], [1.26, 7.98, 19.82], [2.51, 7.26, 19.81], [2.46, 7.31, 23.05], [1.22, 8.03, 22.98], [3.77, 7.95, 6.57], [0.02, 7.22, 6.57], [5.0, 7.21, 9.89], [3.74, 7.94, 9.89], [3.75, 7.95, 13.26], [5.0, 7.22, 13.26], [5.0, 7.22, 16.5], [3.75, 7.95, 16.5], [3.76, 7.98, 19.81], [0.01, 7.26, 19.81], [5.0, 7.31, 23.15], [3.72, 8.04, 23.41], [3.09, 4.85, 45.23], [1.92, 3.98, 44.34], [4.14, 5.67, 44.19], [2.36, 2.43, 43.82], [0.68, 5.02, 43.33], [0.71, 8.07, 43.11], [3.23, 6.91, 43.31], [4.1, 8.33, 42.72], [1.56, 6.65, 42.64], [2.39, 2.15, 42.12], [4.98, 4.03, 41.85], [0.76, 2.48, 41.47], [3.26, 3.6, 41.4], [3.36, 0.67, 41.37], [1.8, 6.75, 40.83], [4.76, 1.48, 40.39], [2.35, 8.33, 40.19], [-0.0, 4.83, 40.25], [0.88, 0.46, 39.58], [3.54, 4.0, 39.64], [1.16, 5.81, 39.43], [4.17, 2.45, 38.98], [2.54, 4.99, 38.4], [2.64, 7.94, 38.4], [0.14, 6.79, 38.31], [0.91, 8.37, 37.98], [3.5, 6.51, 37.71], [4.28, 2.18, 37.2], [1.85, 4.03, 36.94], [2.62, 2.45, 36.61], [0.13, 3.6, 36.51], [0.23, 0.65, 36.52], [3.6, 6.78, 35.93], [1.61, 1.47, 35.51], [4.22, 8.34, 35.3], [1.9, 4.79, 35.34], [2.75, 0.47, 34.69], [0.43, 4.0, 34.73], [3.03, 5.8, 34.52], [1.04, 2.45, 34.1], [4.41, 4.99, 33.51], [4.51, 7.94, 33.52], [2.02, 6.79, 33.43], [2.79, 8.37, 33.09], [0.37, 6.51, 32.83], [1.15, 2.18, 32.32], [3.73, 4.03, 32.06], [4.5, 2.45, 31.72], [2.01, 3.6, 31.63], [2.11, 0.65, 31.63], [0.47, 6.79, 31.05], [3.48, 1.48, 30.61], [1.09, 8.34, 30.41], [3.77, 4.78, 30.44], [4.65, 0.5, 29.79], [2.29, 3.99, 29.85], [4.89, 5.82, 29.65], [2.85, 2.43, 29.18], [1.27, 4.99, 28.65], [1.37, 7.91, 28.64], [3.88, 6.82, 28.58], [4.67, 8.37, 28.21], [2.25, 6.48, 27.93], [3.05, 2.28, 27.37], [0.54, 3.99, 27.29], [1.43, 2.61, 26.63], [3.98, 3.64, 26.78], [3.95, 0.67, 26.74], [2.34, 6.66, 26.21], [0.33, 1.48, 25.78], [2.88, 8.18, 25.68], [1.53, 0.44, 25.06]], "largest_force_eV_per_A": 0.03}, "run_times": ["structure search with the learned potential PET-MAD and D3 (168 atoms): 509 s on 16 vCPUs (AMD EPYC).", "r²SCAN+rVV10 potentials and edges of a bulk crystal in our DFT code, 2 runs (4 to 18 atoms): 3 to 7 s each on 16 vCPUs (AMD EPYC).", "HSE06 band edges of a bulk crystal in our DFT code, 2 runs (4 to 18 atoms): 4 to 10 s each on 16 vCPUs (AMD EPYC).", "r²SCAN+rVV10 relaxation of a slab in our DFT code, 3 runs (72 to 168 atoms): 43 to 458 s each on 16 vCPUs (Intel Xeon).", "r²SCAN+rVV10 single point of a slab in our DFT code, 3 runs (72 to 168 atoms): 29 to 148 s each on 16 vCPUs (Intel Xeon)."]}